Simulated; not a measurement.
{"series": "added H (1/4 for each (1×1) cell), on bare (100) faces of the class: metallic nitride", "what_changes": "the material, and with it the slab's cell and thickness", "about": "These values are gathered from the members' own records, and the series may have further members that aren't given here. A pair of members is compared in the methods that have both. The methods disagree on it if two put it in opposite orders, each by more than any stated margin, and it's otherwise too close to tell if one is within that margin. Signs are counted likewise. A percentage is null where the mean size is within the margin. Agreement between methods doesn't show that they're right.", "quantities": [{"quantity": "the mean energy of 1/2 H₂(g) → H(surface), in eV", "methods_and_checks": [{"for": ["bare HfN(100), at 2.5 per nm²", "bare NbN(100), at 2.6 per nm²", "bare TiN(100), at 2.8 per nm²", "bare VN(100), at 3.0 per nm²", "bare ZrN(100), at 2.4 per nm²"], "about": "r²SCAN+rVV10, on the lowest structures that a search on learned potentials and DFT's relaxations found. A mean or a change counts from the starting surface. RPBE and rev-vdW-DF2 are single points on the r²SCAN+rVV10 structures and lattice, and of those only rev-vdW-DF2 has dispersion. The cell keeps the untreated lattice, so a modified layer can be strained. Energies have no zero-point, thermal or spin–orbit terms, and none is a barrier. These values haven't been checked against measurements."}, {"for": ["bare cubic TaN(100), at 2.6 per nm²"], "about": "r²SCAN+rVV10, on the lowest structures that a search on learned potentials and DFT's relaxations found. A mean or a change counts from the starting surface. RPBE and rev-vdW-DF2 are single points on the r²SCAN+rVV10 structures and lattice, and of those only rev-vdW-DF2 has dispersion. The cell keeps the untreated lattice, so a modified layer can be strained. Energies have no zero-point, thermal or spin–orbit terms, and none is a barrier. These values haven't been checked against measurements. "}], "members": [{"member": "bare HfN(100), at 2.5 per nm²", "note": "The added atoms lie on the surface, and break none of its back bonds.", "r²SCAN+rVV10": -0.57, "RPBE": -0.33, "rev-vdW-DF2": -0.37}, {"member": "bare NbN(100), at 2.6 per nm²", "note": "The added atoms lie on the surface, and break none of its back bonds.", "r²SCAN+rVV10": -0.04, "RPBE": 0.16, "rev-vdW-DF2": 0.06}, {"member": "bare TiN(100), at 2.8 per nm²", "note": "The added atoms lie on the surface, and break none of its back bonds.", "r²SCAN+rVV10": 0.16, "RPBE": 0.38, "rev-vdW-DF2": 0.31}, {"member": "bare VN(100), at 3.0 per nm²", "note": "The added atoms lie on the surface, and break none of its back bonds. Its own record lists a doubt.", "r²SCAN+rVV10": 0.19, "RPBE": 0.39, "rev-vdW-DF2": 0.27}, {"member": "bare ZrN(100), at 2.4 per nm²", "note": "The added atoms lie on the surface, and break none of its back bonds.", "r²SCAN+rVV10": -0.22, "RPBE": 0.03, "rev-vdW-DF2": -0.04}, {"member": "bare cubic TaN(100), at 2.6 per nm²", "note": "The added atoms lie on the surface, and break none of its back bonds. Its own record lists a doubt.", "r²SCAN+rVV10": -0.45, "RPBE": -0.23, "rev-vdW-DF2": -0.31}], "agreement": {"margin": 0.03, "all methods": {"on_each_member's_sign": {"agree": 4, "disagree": 1, "too_close_to_tell": 1}, "on_each_pair's_order": {"agree": 14, "disagree": 0, "too_close_to_tell": 1}}, "RPBE against r²SCAN+rVV10": {"on_each_member's_sign": {"agree": 4, "disagree": 1, "too_close_to_tell": 1}, "on_each_pair's_order": {"agree": 14, "disagree": 0, "too_close_to_tell": 1}, "mean_difference": 0.222, "mean_absolute_difference_as_percent_of_the_mean_size": 81.6, "mean_absolute_difference_in_changes_between_members_as_percent_of_their_mean_size": 6.4}, "rev-vdW-DF2 against r²SCAN+rVV10": {"on_each_member's_sign": {"agree": 5, "disagree": 1}, "on_each_pair's_order": {"agree": 14, "disagree": 0, "too_close_to_tell": 1}, "mean_difference": 0.142, "mean_absolute_difference_as_percent_of_the_mean_size": 52.1, "mean_absolute_difference_in_changes_between_members_as_percent_of_their_mean_size": 14.6}}}, {"quantity": "the change of the work function, in eV", "methods_and_checks": [{"for": ["bare HfN(100), at 2.5 per nm²", "bare NbN(100), at 2.6 per nm²", "bare TiN(100), at 2.8 per nm²", "bare VN(100), at 3.0 per nm²", "bare ZrN(100), at 2.4 per nm²"], "about": "r²SCAN+rVV10, on the lowest structures that a search on learned potentials and DFT's relaxations found. A mean or a change counts from the starting surface. RPBE and rev-vdW-DF2 are single points on the r²SCAN+rVV10 structures and lattice, and of those only rev-vdW-DF2 has dispersion. The cell keeps the untreated lattice, so a modified layer can be strained. Energies have no zero-point, thermal or spin–orbit terms, and none is a barrier. These values haven't been checked against measurements."}, {"for": ["bare cubic TaN(100), at 2.6 per nm²"], "about": "r²SCAN+rVV10, on the lowest structures that a search on learned potentials and DFT's relaxations found. A mean or a change counts from the starting surface. RPBE and rev-vdW-DF2 are single points on the r²SCAN+rVV10 structures and lattice, and of those only rev-vdW-DF2 has dispersion. The cell keeps the untreated lattice, so a modified layer can be strained. Energies have no zero-point, thermal or spin–orbit terms, and none is a barrier. These values haven't been checked against measurements. "}], "members": [{"member": "bare HfN(100), at 2.5 per nm²", "r²SCAN+rVV10": 1.28, "RPBE": 1.38, "rev-vdW-DF2": 1.23}, {"member": "bare NbN(100), at 2.6 per nm²", "r²SCAN+rVV10": 1.09, "RPBE": 1.1, "rev-vdW-DF2": 0.99}, {"member": "bare TiN(100), at 2.8 per nm²", "r²SCAN+rVV10": 1.63, "RPBE": 1.66, "rev-vdW-DF2": 1.52}, {"member": "bare VN(100), at 3.0 per nm²", "note": "Its own record lists a doubt.", "r²SCAN+rVV10": 0.39, "RPBE": 0.25, "rev-vdW-DF2": 0.2}, {"member": "bare ZrN(100), at 2.4 per nm²", "r²SCAN+rVV10": 1.64, "RPBE": 1.71, "rev-vdW-DF2": 1.53}, {"member": "bare cubic TaN(100), at 2.6 per nm²", "note": "Its own record lists a doubt.", "r²SCAN+rVV10": 0.93, "RPBE": 0.93, "rev-vdW-DF2": 0.84}], "agreement": {"margin": 0.03, "all methods": {"on_each_member's_sign": {"agree": 6, "disagree": 0}, "on_each_pair's_order": {"agree": 14, "disagree": 0, "too_close_to_tell": 1}}, "RPBE against r²SCAN+rVV10": {"on_each_member's_sign": {"agree": 6, "disagree": 0}, "on_each_pair's_order": {"agree": 14, "disagree": 0, "too_close_to_tell": 1}, "mean_difference": 0.0117, "mean_absolute_difference_as_percent_of_the_mean_size": 5.0, "mean_absolute_difference_in_changes_between_members_as_percent_of_their_mean_size": 16.7}, "rev-vdW-DF2 against r²SCAN+rVV10": {"on_each_member's_sign": {"agree": 6, "disagree": 0}, "on_each_pair's_order": {"agree": 14, "disagree": 0, "too_close_to_tell": 1}, "mean_difference": -0.108, "mean_absolute_difference_as_percent_of_the_mean_size": 9.3, "mean_absolute_difference_in_changes_between_members_as_percent_of_their_mean_size": 9.0}}}]}